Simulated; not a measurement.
{"property": "segregation of a dopant, solute or vacancy to a planar fault", "host": "BN", "host_structure": "zinc-blende", "fault": "intrinsic stacking fault on (1 1 1)", "guest": "Si on a site of N, at a charge of −1", "series": ["Guests on sites of N at the intrinsic stacking fault on (1 1 1) in zinc-blende BN"], "definition": "A segregation energy is that of the cell with the guest at a site, less that with it at the reference, 10.7 Å from the fault's middle. A negative one means that the fault binds the guest. The cell has a uniform background of opposite charge, and no free carriers. The record is for this charge alone, which needn't be the stable one. The fault is polar: in r²SCAN an electron's potential energy steps by +0.083 eV across it, as the height rises towards the cation face. So a negative guest lies 0.083 eV higher anywhere above the fault, until free carriers screen the step. Its energies are shifted to count from the crystal on the other side, with the repeated cell's own field taken out. Every method takes r²SCAN's step, so they agree more than they otherwise would.", "method": "r²SCAN, with plane waves and PAW, in a fixed periodic cell of 264 sites, in which the faults lie 23 Å apart and the guest 8.8 Å from its images. The learned potential PET-MAD, which knows no charge, relaxed 24 starts, with the guest or its neighbours pushed off each site. r²SCAN relaxed every atom, from each ideal site, shaken and without symmetry. The plane waves faded out smoothly about a cutoff of 510 eV, with Gaussian smearing of 0.01 eV, and energies are taken to zero width. The k-mesh was 3×3×1, shifted off Γ. The DFT code's search for lower electronic states ran on each final structure, and included magnetic ones. HSE06 and PBEsol repeated the main sites as single points on r²SCAN's structures, at 480 and 480 eV. The structures were scaled by 0.999 for PBEsol, which brings the pure host to that functional's own volume. There is no spin–orbit coupling, and no vibration or temperature. Neighbours are listed out to 1.91 Å, or to 1.22 times the nearest one's distance if that is more.", "known_errors": "No segregation energy has been checked against a measurement. Wider or longer cells moved ten guests' energies by 0.003 eV (3%) on average, and at most by 0.019. A search with about three times the starts, and harder shakes, changed one of 32 cases drawn at random by over 0.01 eV: an interstitial H, by 0.08. None of those guests had a lone pair.", "segregation_energy_on_the_site_nearest_the_fault's_middle_eV": {"r2SCAN": -0.18, "HSE06": -0.176, "PBEsol": -0.193}, "agreement": "The methods agree on the sign. They span 0.017, or 9% of their mean size.", "sites": [{"height_ang": -0.26, "segregation_energy_eV": {"r2SCAN": -0.18, "HSE06": -0.176, "PBEsol": -0.193}, "r2SCAN": {"without_the_guest": {"stacking": "hexagonal", "neighbours_ang": "3 B at 1.566, 1 B at 1.575", "bader_charge_e": -2.26}, "neighbours_ang": "3 B at 1.789, 1 B at 1.806", "move_off_the_site_ang": 0.0, "bader_charge_e": 2.65, "gap_on_a_mesh_that_misses_the_band_edges_eV": 2.62}}, {"height_ang": 1.84, "segregation_energy_eV": {"r2SCAN": 0.018, "HSE06": 0.019, "PBEsol": 0.008}, "r2SCAN": {"without_the_guest": {"stacking": "hexagonal", "neighbours_ang": "3 B at 1.564, 1 B at 1.574", "bader_charge_e": -2.26}, "neighbours_ang": "3 B at 1.785, 1 B at 1.803", "move_off_the_site_ang": 0.01, "bader_charge_e": 2.66, "gap_on_a_mesh_that_misses_the_band_edges_eV": 2.58}}, {"height_ang": -2.36, "segregation_energy_eV": {"r2SCAN": -0.118}, "r2SCAN": {"without_the_guest": {"stacking": "cubic", "neighbours_ang": "4 B at 1.564", "bader_charge_e": -2.27}, "neighbours_ang": "4 B at 1.788", "move_off_the_site_ang": 0.01, "bader_charge_e": 2.67, "gap_on_a_mesh_that_misses_the_band_edges_eV": 2.73}}, {"height_ang": 3.93, "segregation_energy_eV": {"r2SCAN": 0.132}, "r2SCAN": {"without_the_guest": {"stacking": "cubic", "neighbours_ang": "4 B at 1.563", "bader_charge_e": -2.26}, "neighbours_ang": "4 B at 1.784", "move_off_the_site_ang": 0.01, "bader_charge_e": 2.68, "gap_on_a_mesh_that_misses_the_band_edges_eV": 2.67}}, {"height_ang": 10.18, "segregation_energy_eV": {"r2SCAN": 0.083}, "r2SCAN": {"without_the_guest": {"stacking": "cubic", "neighbours_ang": "4 B at 1.563", "bader_charge_e": -2.26}, "neighbours_ang": "3 B at 1.785, 1 B at 1.791", "move_off_the_site_ang": 0.0, "bader_charge_e": 2.67, "gap_on_a_mesh_that_misses_the_band_edges_eV": 2.94}}, {"height_ang": -10.7, "role": "the reference", "stands_at_eV": 0.0, "r2SCAN": {"without_the_guest": {"stacking": "cubic", "neighbours_ang": "4 B at 1.563", "bader_charge_e": -2.26}, "neighbours_ang": "3 B at 1.785, 1 B at 1.791", "move_off_the_site_ang": 0.0, "bader_charge_e": 2.67, "gap_on_a_mesh_that_misses_the_band_edges_eV": 2.98}}], "clean_fault_r2SCAN": {"energy_mJ_per_m2": 208, "expansion_along_the_normal_ang": 0.037, "volume_for_each_site_ang3": 5.89}, "perfect_crystal_r2SCAN": {"space_group": "F-43m (216)", "unstrained_cell_to_which_the_indices_refer": {"a_ang": 3.61, "b_ang": 3.61, "c_ang": 3.61, "alpha": 90.0, "beta": 90.0, "gamma": 90.0}, "bulk_modulus_at_fixed_shape_and_sites_GPa": 391, "unstrained_gap_eV": 5.0}, "structures_r2SCAN": {"about": "The atoms are those nearest the guest, in Å from it, with z along the fault's normal.", "cell_ang": [[7.657, -4.421, 0.0], [0.0, 8.842, 0.0], [0.0, 0.0, 22.962]], "at_a_height_of_-0.26_ang": ["Si 0.000 0.000 0.000", "B 1.457 0.841 0.610", "B 0.000 -1.682 0.610", "B -1.457 0.841 0.610", "B 0.000 0.000 -1.806", "N 1.325 2.271 -0.001", "N 2.629 0.012 -0.001", "N -1.304 -2.283 -0.001", "N 1.304 -2.283 -0.001", "N -2.629 0.012 -0.001", "N -1.325 2.271 -0.001", "B 0.000 0.000 2.634", "N 1.320 0.762 2.175", "N 0.000 -1.524 2.175", "N -1.320 0.762 2.175", "N 1.312 0.758 -2.187", "N 0.000 -1.515 -2.187", "N -1.312 0.758 -2.187"], "at_the_reference": ["Si 0.000 0.000 0.000", "B -1.456 -0.841 0.598", "B 1.456 -0.841 0.598", "B 0.000 1.682 0.598", "B 0.000 0.000 -1.791", "N 1.310 2.280 0.001", "N 2.629 -0.005 0.001", "N -1.319 -2.274 0.001", "N 1.319 -2.274 0.001", "N -2.629 -0.005 0.001", "N -1.310 2.280 0.001", "N 1.314 0.759 -2.165", "N -1.321 -0.763 2.159", "N 1.321 -0.763 2.159", "N 0.000 -1.517 -2.165", "N 0.000 1.526 2.159", "N -1.314 0.759 -2.165"]}, "run_times": ["r²SCAN relaxation of the perfect crystal, in the DFT code (2 atoms): 6 s on 8 vCPUs (AMD EPYC).", "r²SCAN relaxation of a fault, with single points of it and of the perfect crystal, in the DFT code, 2 runs (22 to 46 atoms): 34 to 106 s each on 16 vCPUs (AMD EPYC).", "a search of a guest's sites and forms on the learned potential PET-MAD (264 atoms): 260 s on 16 vCPUs (Intel Xeon).", "r²SCAN runs of the wide cell without a guest, in the DFT code, 2 runs (264 atoms): 12 to 66 s each on 16 vCPUs (AMD EPYC).", "r²SCAN relaxation and single point of a guest at one site, in the DFT code, 6 runs (264 atoms): 235 to 781 s each on 16 vCPUs (Intel Xeon, Intel Xeon 6975P-C).", "HSE06 single points on r²SCAN's structures, in the DFT code (264 atoms): 55 s on one H100.", "PBEsol search for the perfect crystal's volume, in the DFT code (2 atoms): 4 s on 8 vCPUs (AMD EPYC).", "PBEsol single points on r²SCAN's structures, in the DFT code, 3 runs (264 atoms): 123 to 161 s each on 16 vCPUs (AMD EPYC 9755, Intel Xeon)."]}